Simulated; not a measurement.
{"formula": "Fr2TiS3", "space_group": "Cmcm", "property": "effective masses", "method": {"name": "r²SCAN+rVV10 without spin–orbit coupling or phonons, as the bare bands' conductivity masses, averaged over each edge's carriers at 300 K", "program": "The DFT code and BoltzTraP2 26.3.1", "known_error": "In our tests against HSE06 with spin–orbit coupling, r²SCAN's mean masses were 8% off for the electrons of 12 semiconductors and 13% off for the holes of nine, which were mostly too light."}, "notes": ["A carrier's mass is the harmonic mean over directions.", "The distance to the next band is the least at one k-point, among the states within 0.1 eV of the edge.", "Values are capped at 50 mₑ. A heavier mass is only rough, and the interpolation's noise can make it far too light.", "Coordinates of k are in the reciprocal axes of the conventional cell.", "The remaining notes are on the crystal's structure and ground state.", "Nearly all the compounds of Fr from which the hull is built are copies of like elements' compounds, so a missing competing phase is likelier than usual.", "The gap in r²SCAN+rVV10 is typically 20 to 30% too narrow, by our tests."], "caution": "Some of these results are doubtful; see the notes after them.", "values": {"electron_mass_mₑ": 1.2, "electron_masses_by_direction_mₑ": {"along c": 0.4, "along b": 15, "along a": 37}, "electron_density_of_states_mass_mₑ": 3.7, "effective_density_of_conduction_states_at_300_K_per_cm3": 1.8e+20, "conduction_bottom_at": "Γ", "distance_to_the_next_conduction_band_eV": 0.67, "hole_mass_mₑ": 1.0, "hole_masses_by_direction_mₑ": {"along c": 0.35, "along b": 9.5, "along a": "over 50"}, "hole_density_of_states_mass_mₑ": 4.1, "effective_density_of_valence_states_at_300_K_per_cm3": 2e+20, "valence_top_at": "Γ", "distance_to_the_next_valence_band_eV": 0.0}, "structure": {"cell": {"a": 12.781, "b": 9.149, "c": 6.544}, "sites": [["Fr", "8g", 0.1561, 0.1589, 0.25], ["Ti", "4c", 0, 0.5773, 0.25], ["S", "4c", 0, 0.8212, 0.25], ["S", "8e", 0.3744, 0, 0]], "relaxed_in": "r²SCAN+rVV10", "starting_structure": "a guess, made by putting other elements into another crystal's structure, with its cell estimated from like compounds, by learned potentials and a fit to DFT's volumes"}, "ground_state": {"method": "r²SCAN+rVV10", "program": "dft", "energy_above_hull_meV_per_atom": 0, "magnetic_order": "none"}, "notes_on_the_results": {"notes": ["Holes, whose edge lies at Γ: 0.35 mₑ along c, 9.50 along b and 72 along a, with a harmonic mean of 1.01. Their density-of-states mass, with all bands and valleys, is 4.06 mₑ. At the edge's own wavevector, the next band lies 0.05 eV lower. Among the states within 0.1 eV of the edge, that vertical distance falls to zero.", "HSE06 puts the conduction bottom at zone-boundary point k = (1, 0, 0), so the electrons' masses may differ from these.", "HSE06 puts the valence top at zone-boundary point k = (1, 0, 0), so the holes' masses may differ from these."]}, "run_times": {"this_property": ["r²SCAN+rVV10 single point with band energies, 6 runs (12 atoms, 24 k-points): from 13 s (bands at 36 k-points) to 80 s (bands at 251 k-points) on 16 vCPUs, summing to 4.5 min.", "BoltzTraP2, band interpolation and Boltzmann transport (12 atoms, 4 bands, 647 irreducible k-points): 14 s on 4 vCPUs (AMD EPYC).", "Together these used 73 vCPU-minutes."]}}